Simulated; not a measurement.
{"material": "I4/mmm Pt₂Si(101) on Pnma Mg₂SiO₄(100)", "family": "metals on semiconductors and insulators", "design": {"substrate": "Mg2SiO4", "film": "Pt2Si", "fit": 1}, "method": "One abrupt interface between two stoichiometric slabs in vacuum, at 0 K, with the film strained to the substrate. Indices are on the axes of each space group's standard setting. Each crystal was relaxed beforehand in r²SCAN+rVV10 in VASP. The learned potential PET-MAD ranked its faces and endings, and with D3 chose the arrangement, and but for magnetic metals and some other magnets set the film's thinning and inner displacements and each slab's far face, which DFT holds as they are. r²SCAN+rVV10 in our DFT code (PAW, 480 eV, dipole correction) relaxed up to 6 Å on each side of the interface, and the same atoms of each slab alone, for up to three pairs of endings. The values are those of the pair with the highest work of separation less the cost of its two cuts, which is the potential's less what the bare slabs gain in DFT. Band edges are those of the unstrained bulk crystals in HSE06, plus any spin–orbit shift from r²SCAN in VASP, lined up by the atoms' potentials in each slab's middle, and followed to the interface along any field there.", "check_against_measurements": {"summary": "The barriers were compared with published measurements on 249 pairs, whatever face was measured and with a pair's two barriers related by its measured gap, and were 0.45 eV off for electrons and 0.53 for holes (root mean square), with the largest misses on wide gaps. Their differences between two substrates under one metal beat predicting none, though for electrons only narrowly without the gaps of over 5 eV, but those between two metals on one substrate didn't: they were 0.44 eV off against 0.38, though 70% of those measured at 0.2 eV or more had the right sign. The works were compared with those of 62 pairs, mostly from liquid drops on ceramics or glass and then raised by 28% (the median by which the solid metals' calculated surface energies exceed their liquids' measured surface tensions), and were 0.76 J/m² too high on average, most of all on nitrides, SiC and diamond, and their differences were worse than predicting none (1.04 against 0.54 J/m²). The dipole is unchecked. Where two metals' barriers were calculated to differ by 0.65 eV or more, the measured difference was typically a third of that, so a ranking of metals is the calculation's, and may not hold in real contacts. The 25 electron barriers that were calculated at 0.6 eV or less, with 1.5 eV or more for holes, were 0.5 eV too low on average. About a fifth of the library was added after this comparison: most of its magnets, ordered alloys and semimetals, every crystal of over 24 atoms, and those with Pr, Nd or a noble gas. Eleven electron barriers with those metals, seven of them Cr's, were then 0.77 eV off, or 0.43 without Cr on BN, which was 2.2 eV too low. Three more were stopped unfinished.", "properties": {"electron barrier": {"bar": "missed, with an error in a change of substrate of 0.63 eV, against a bar of 0.40 and 1.31 for predicting no change", "least_change_taken_as_resolved": "0.65 eV"}, "hole barrier": {"bar": "missed, with an error in a change of substrate of 0.80 eV, against a bar of 0.40 and 1.71 for predicting no change", "least_change_taken_as_resolved": "0.8 eV"}}, "failed": {"a barrier's change between two metals on one substrate": "an error of 0.44 eV, against a bar of 0.40 and 0.38 for predicting no change", "work of separation": "an error in a change of 1.04 J/m², against a bar of 0.45 and 0.54 for predicting no change"}}, "known_limit": "Against measurements of liquid metals on crystals with a gap, this method's works of separation did worse than predicting no change. They are those of ideal, clean faces, and can be many times the measured ones, above all on diamond, SiC and nitrides.", "warnings": ["Only those faces of Mg₂SiO₄ that have small cells were tried, so it may have one of lower energy.", "Nothing tests how far the two crystals would react in time, or whether this interface could be grown. Other faces, endings or oxygen contents can give very different values."], "substrate": {"formula": "Mg2SiO4", "space_group": "Pnma", "lattice_lengths_A": [10.116, 5.941, 4.739], "face": "(100)", "cells_in_the_ending": 1, "outer_planes_before_relaxing": "Mg, O₂ at 0.6 Å, SiO at 1.3 Å, O at 1.7 Å", "on_the_relaxed_bare_face": "each element's outermost atom lies at a depth of 0.0 Å for Mg, 0.2 Å for O and 0.9 Å for Si", "hse06_gap_eV": 6.78, "r2scan_rvv10_gap_without_spin_orbit_coupling_eV": 5.67, "spin_orbit_coupling_included": false, "bare_ionisation_energy_eV": 6.57, "bare_electron_affinity_eV": -0.21}, "film": {"formula": "Pt2Si", "space_group": "I4/mmm", "lattice_lengths_A": [3.938, 3.938, 5.954], "face": "(101)", "cells_in_the_ending": 1, "outer_planes_before_relaxing": "Pt, Si at 0.8 Å, Pt at 1.6 Å", "on_the_relaxed_bare_face": "each element's outermost atom lies at a depth of 0.0 Å for Pt and 0.5 Å for Si", "note": "The lattice lengths are the unstrained crystal's, and the bare levels the strained film's.", "bare_work_function_eV": 5.08}, "fit": "6 cells of Pt₂Si(101) on 3 of Mg₂SiO₄(100), with [010] along [01-1], in 84.5 Å² and 240 atoms; the film is strained by +4.9% and −4.5% in the plane and +0.6% along its normal", "values": {"electron_barrier_eV": 4.06, "hole_barrier_eV": 2.73, "work_of_separation_J_per_m2": 0.89, "shortest_distance_across_A": 2.27, "interface_dipole_eV": 1.23}, "standard_errors": {}, "definitions": {"electron_barrier_eV": "The substrate's conduction edge less the Fermi level.", "hole_barrier_eV": "The Fermi level less the substrate's valence edge.", "work_of_separation_J_per_m2": "The energy to part the interface into two relaxed slabs, with the film still strained.", "shortest_distance_across_A": "The shortest distance between an atom of the substrate and one of the film.", "interface_dipole_eV": "How far joining raises the film's levels against the substrate's, from where a common vacuum level puts them."}, "search": ["the learned potential PET-MAD, with D3's dispersion, relaxed 32 placings, and has a work of separation of 1.05 J/m² for this one", "Mg₂SiO₄ ends, before relaxing and in one cell of its face, in Mg, O₂ at 0.6 Å, SiO at 1.3 Å, O at 1.7 Å", "Pt₂Si ends, before relaxing and in one cell of its face, in Pt, Si at 0.8 Å, Pt at 1.6 Å"], "other_endings": [], "bonding": "shortest distance across 2.27 Å (Pt–O, the film's atom first); contacts within 1.17 times their covalent radii and 0.7 Å of both atoms' shortest: Pt–O 1.2 per nm² at 2.27 Å, Pt–Mg 4.7 per nm² at 2.61–3.11 Å", "structure": {"cell_A": [[4.739, 5.941, 0.0], [-9.479, 5.941, 0.0], [0.0, 0.0, 46.08]], "symbols": "Mg O O Si O O Mg Mg O O Si O O Mg Mg O O Si O O Mg Mg O O Si O O Mg Mg O O Si O O Mg Mg O O Si O O Mg Mg O O Si O O Mg Mg O O Si O O Mg Mg O O Si O O Mg Mg O O Si O O Mg Mg O O Si O O Mg Mg O O Si O O Mg Mg O O Si O O Mg Mg O O Si O O Mg Mg O O Si O O Mg Mg O O Si O O Mg Mg O O Si O O Mg Mg O O Si O O Mg Mg O O Si O O Mg Mg O O Si O O Mg Mg O O Si O O Mg Mg O O Si O O Mg Mg O O Si O O Mg Mg O O Si O O Mg Pt Si Pt Pt Si Pt Pt Si Pt Pt Si Pt Pt Si Pt Pt Si Pt Pt Si Pt Pt Si Pt Pt Si Pt Pt Si Pt Pt Si Pt Pt Si Pt Pt Si Pt Pt Si Pt Pt Si Pt Pt Si Pt Pt Si Pt Pt Si Pt Pt Si Pt Pt Si Pt Pt Si Pt Pt Si Pt Pt Si Pt Pt Si Pt", "substrate_atoms": 168, "positions_from_the_learned_potential_A": [[-2.56, 10.4, 6.9], [-3.42, 6.09, 7.11], [-3.41, 8.76, 7.11], [-2.76, 7.43, 7.79], [-1.18, 7.43, 7.95], [-6.01, 4.46, 8.29], [-4.77, 8.87, 8.78], [-4.78, 5.99, 8.78], [-3.47, 7.43, 9.31], [-3.62, 10.4, 9.69], [-6.76, 4.46, 9.8], [-6.05, 5.75, 10.48], [-1.31, 9.1, 10.48], [-2.35, 7.43, 11.03], [-4.69, 10.4, 11.6], [-3.68, 6.13, 12.2], [-3.68, 8.72, 12.2], [-4.39, 7.43, 12.9], [-1.27, 7.43, 12.93], [-5.79, 4.46, 13.31], [-2.37, 8.91, 13.86], [-2.37, 5.94, 13.86], [-3.69, 7.43, 14.4], [-3.47, 10.4, 14.78], [-5.09, 4.46, 14.81], [-5.8, 5.75, 15.51], [-1.06, 9.1, 15.51], [-0.04, 7.43, 16.12], [-2.41, 10.4, 16.65], [-3.43, 6.13, 17.26], [-3.43, 8.72, 17.26], [-2.72, 7.43, 17.96], [-1.1, 7.43, 17.99], [-6.06, 4.46, 18.36], [-4.74, 8.91, 18.91], [-4.74, 5.94, 18.91], [-3.42, 7.43, 19.46], [-3.64, 10.4, 19.84], [-6.76, 4.46, 19.86], [-6.05, 5.75, 20.57], [-1.31, 9.1, 20.57], [-2.33, 7.43, 21.2], [-4.71, 10.4, 21.76], [-3.68, 6.14, 22.29], [-3.68, 8.72, 22.29], [-4.39, 7.43, 23.0], [-1.26, 7.42, 23.04], [-5.84, 4.47, 23.42], [-2.4, 8.95, 24.01], [-2.39, 5.91, 23.99], [-3.65, 7.43, 24.48], [-3.52, 10.39, 24.82], [-5.1, 4.46, 24.92], [-5.74, 5.8, 25.61], [-1.01, 9.06, 25.58], [-0.13, 7.43, 25.98], [2.18, 4.46, 6.9], [-8.16, 6.09, 7.11], [1.33, 2.82, 7.11], [-7.5, 7.43, 7.79], [-5.91, 7.43, 7.95], [3.47, 4.46, 8.29], [-0.04, 2.93, 8.78], [-0.04, 0.05, 8.78], [-8.21, 7.43, 9.31], [1.12, 4.46, 9.69], [2.72, 4.46, 9.8], [3.43, 5.75, 10.48], [-6.05, 9.1, 10.48], [-7.09, 7.43, 11.03], [0.05, 4.46, 11.6], [-8.42, 6.13, 12.2], [1.06, 2.78, 12.2], [0.35, 1.49, 12.9], [-6.01, 7.43, 12.93], [-5.79, 10.4, 13.31], [2.37, 2.97, 13.86], [-7.11, 5.94, 13.86], [1.05, 1.49, 14.4], [1.27, 4.46, 14.78], [-5.09, 10.4, 14.81], [3.68, 5.75, 15.51], [-5.8, 9.1, 15.51], [-4.78, 7.43, 16.12], [2.33, 4.46, 16.65], [-8.17, 6.13, 17.26], [1.31, 2.78, 17.26], [-7.46, 7.43, 17.96], [-5.84, 7.43, 17.99], [3.42, 4.46, 18.36], [0.0, 2.97, 18.91], [0.0, 0.0, 18.91], [-8.16, 7.43, 19.46], [1.1, 4.46, 19.84], [2.72, 4.46, 19.86], [3.43, 5.75, 20.57], [-6.05, 9.1, 20.57], [-7.06, 7.43, 21.21], [0.03, 4.45, 21.75], [-8.42, 6.14, 22.31], [1.06, 2.78, 22.29], [0.35, 1.49, 23.0], [-6.0, 7.43, 23.05], [-5.84, 10.41, 23.45], [2.35, 3.01, 24.01], [-7.14, 5.92, 24.02], [1.09, 1.51, 24.5], [1.21, 4.46, 24.84], [-5.11, 10.4, 24.96], [3.75, 5.83, 25.6], [-5.78, 9.05, 25.61], [-4.82, 7.44, 26.05], [-2.56, 4.46, 6.9], [1.32, 6.09, 7.11], [-3.41, 2.82, 7.11], [1.98, 7.43, 7.79], [-1.18, 1.49, 7.95], [-1.27, 4.46, 8.29], [-0.04, 8.87, 8.78], [-0.04, 5.99, 8.78], [1.27, 7.43, 9.31], [-3.62, 4.46, 9.69], [-2.02, 4.46, 9.8], [-1.31, 5.75, 10.48], [-1.31, 3.16, 10.48], [-2.35, 1.49, 11.03], [-4.69, 4.46, 11.6], [1.06, 6.13, 12.2], [-3.68, 2.78, 12.2], [0.35, 7.43, 12.9], [-1.27, 1.49, 12.93], [-1.05, 4.46, 13.31], [-2.37, 2.97, 13.86], [2.37, 5.94, 13.86], [1.05, 7.43, 14.4], [-3.47, 4.46, 14.78], [-0.35, 4.46, 14.81], [-1.06, 5.75, 15.51], [-1.06, 3.16, 15.51], [-0.04, 1.49, 16.12], [-2.41, 4.46, 16.65], [1.31, 6.13, 17.26], [-3.43, 2.78, 17.26], [2.02, 7.43, 17.96], [-1.1, 1.49, 17.99], [-1.32, 4.46, 18.36], [-4.74, 2.97, 18.91], [0.0, 5.94, 18.91], [1.32, 7.43, 19.46], [-3.64, 4.46, 19.84], [-2.02, 4.46, 19.86], [-1.31, 5.75, 20.57], [-1.31, 3.16, 20.57], [-2.32, 1.48, 21.2], [-4.71, 4.46, 21.75], [1.06, 6.12, 22.29], [-3.68, 2.77, 22.28], [0.35, 7.42, 22.98], [-1.26, 1.5, 23.07], [-1.09, 4.4, 23.46], [-2.41, 3.0, 23.99], [2.35, 5.92, 24.03], [1.09, 7.43, 24.48], [-3.51, 4.45, 24.79], [-0.37, 4.49, 24.96], [-1.06, 5.82, 25.56], [-1.02, 3.16, 25.74], [-0.0, 1.51, 26.1], [2.49, 4.68, 39.18], [2.7, 7.01, 38.71], [-4.86, 11.26, 37.72], [2.86, 6.99, 36.17], [-4.83, 11.33, 35.3], [2.49, 4.78, 34.49], [-4.91, 11.44, 32.86], [2.4, 4.89, 32.04], [2.61, 7.25, 31.16], [2.41, 4.91, 29.63], [0.28, 4.25, 28.67], [-4.95, 11.58, 28.18], [-3.04, 9.63, 39.18], [-7.57, 6.02, 38.71], [-5.65, 4.33, 37.72], [-7.41, 6.0, 36.17], [-5.62, 4.4, 35.3], [-3.04, 9.73, 34.49], [-5.7, 4.51, 32.86], [-3.13, 9.84, 32.05], [-7.66, 6.27, 31.2], [-3.1, 9.96, 29.64], [-5.17, 9.22, 28.67], [-5.78, 4.62, 28.05], [-3.83, 2.7, 39.18], [-3.62, 5.03, 38.71], [-1.7, 3.34, 37.72], [-3.46, 5.01, 36.17], [-1.67, 3.41, 35.3], [-3.83, 2.8, 34.49], [-1.75, 3.52, 32.86], [-3.91, 2.92, 32.04], [-3.73, 5.3, 31.2], [-3.81, 3.09, 29.6], [-1.14, 8.25, 28.69], [-1.84, 3.61, 27.8], [0.12, 1.71, 39.18], [0.33, 4.04, 38.71], [-7.23, 8.29, 37.72], [0.49, 4.02, 36.17], [-7.2, 8.36, 35.3], [0.12, 1.81, 34.49], [-7.28, 8.47, 32.86], [0.03, 1.91, 32.05], [0.24, 4.28, 31.2], [0.07, 2.02, 29.63], [-1.96, 1.35, 28.66], [-7.36, 8.58, 28.07], [-5.41, 6.66, 39.18], [-5.2, 8.99, 38.71], [-3.28, 7.3, 37.72], [-5.04, 8.97, 36.17], [-3.25, 7.37, 35.3], [-5.41, 6.76, 34.49], [-3.33, 7.48, 32.86], [-5.5, 6.87, 32.04], [-5.28, 9.22, 31.18], [-5.52, 6.93, 29.61], [-7.53, 6.27, 28.62], [-3.34, 7.6, 28.28], [-1.46, 5.67, 39.18], [-1.25, 8.0, 38.71], [0.67, 6.31, 37.72], [-1.09, 7.98, 36.17], [0.7, 6.38, 35.3], [-1.46, 5.77, 34.49], [0.62, 6.49, 32.86], [-1.56, 5.87, 32.04], [-1.31, 8.22, 31.15], [-1.57, 5.83, 29.61], [-3.62, 5.27, 28.57], [0.62, 6.62, 28.35]], "relaxed_positions_A": [[-2.56, 10.4, 6.9], [-3.42, 6.09, 7.11], [-3.41, 8.76, 7.11], [-2.76, 7.43, 7.79], [-1.18, 7.43, 7.95], [-6.01, 4.46, 8.29], [-4.77, 8.87, 8.78], [-4.78, 5.99, 8.78], [-3.47, 7.43, 9.31], [-3.62, 10.4, 9.69], [-6.76, 4.46, 9.8], [-6.05, 5.75, 10.48], [-1.31, 9.1, 10.48], [-2.35, 7.43, 11.03], [-4.69, 10.4, 11.6], [-3.68, 6.13, 12.2], [-3.68, 8.72, 12.2], [-4.39, 7.43, 12.9], [-1.27, 7.43, 12.93], [-5.79, 4.46, 13.31], [-2.37, 8.91, 13.86], [-2.37, 5.94, 13.86], [-3.69, 7.43, 14.4], [-3.47, 10.4, 14.78], [-5.09, 4.46, 14.81], [-5.8, 5.75, 15.51], [-1.06, 9.1, 15.51], [-0.04, 7.43, 16.12], [-2.41, 10.4, 16.65], [-3.43, 6.13, 17.26], [-3.43, 8.72, 17.26], [-2.72, 7.43, 17.96], [-1.1, 7.43, 17.99], [-6.06, 4.46, 18.36], [-4.74, 8.91, 18.91], [-4.74, 5.94, 18.91], [-3.42, 7.43, 19.46], [-3.64, 10.4, 19.84], [-6.76, 4.46, 19.86], [-6.05, 5.75, 20.57], [-1.31, 9.1, 20.57], [-2.32, 7.43, 21.17], [-4.71, 10.4, 21.74], [-3.67, 6.13, 22.3], [-3.68, 8.72, 22.31], [-4.38, 7.42, 23.0], [-1.25, 7.43, 23.06], [-5.82, 4.47, 23.46], [-2.38, 8.94, 24.01], [-2.37, 5.91, 23.98], [-3.64, 7.41, 24.49], [-3.49, 10.38, 24.85], [-5.07, 4.44, 24.93], [-5.7, 5.76, 25.69], [-0.98, 9.07, 25.64], [-0.11, 7.41, 26.0], [2.18, 4.46, 6.9], [-8.16, 6.09, 7.11], [1.33, 2.82, 7.11], [-7.5, 7.43, 7.79], [-5.91, 7.43, 7.95], [3.47, 4.46, 8.29], [-0.04, 2.93, 8.78], [-0.04, 0.05, 8.78], [-8.21, 7.43, 9.31], [1.12, 4.46, 9.69], [2.72, 4.46, 9.8], [3.43, 5.75, 10.48], [-6.05, 9.1, 10.48], [-7.09, 7.43, 11.03], [0.05, 4.46, 11.6], [-8.42, 6.13, 12.2], [1.06, 2.78, 12.2], [0.35, 1.49, 12.9], [-6.01, 7.43, 12.93], [-5.79, 10.4, 13.31], [2.37, 2.97, 13.86], [-7.11, 5.94, 13.86], [1.05, 1.49, 14.4], [1.27, 4.46, 14.78], [-5.09, 10.4, 14.81], [3.68, 5.75, 15.51], [-5.8, 9.1, 15.51], [-4.78, 7.43, 16.12], [2.33, 4.46, 16.65], [-8.17, 6.13, 17.26], [1.31, 2.78, 17.26], [-7.46, 7.43, 17.96], [-5.84, 7.43, 17.99], [3.42, 4.46, 18.36], [0.0, 2.97, 18.91], [0.0, 0.0, 18.91], [-8.16, 7.43, 19.46], [1.1, 4.46, 19.84], [2.72, 4.46, 19.86], [3.43, 5.75, 20.57], [-6.05, 9.1, 20.57], [-7.06, 7.42, 21.18], [0.04, 4.44, 21.73], [-8.41, 6.13, 22.32], [1.07, 2.77, 22.3], [0.36, 1.49, 23.0], [-5.99, 7.42, 23.08], [-5.81, 10.41, 23.49], [2.37, 3.0, 24.01], [-7.13, 5.9, 24.0], [1.11, 1.5, 24.5], [1.23, 4.45, 24.86], [-5.08, 10.38, 24.99], [3.79, 5.8, 25.68], [-5.75, 9.04, 25.65], [-4.78, 7.43, 26.06], [-2.56, 4.46, 6.9], [1.32, 6.09, 7.11], [-3.41, 2.82, 7.11], [1.98, 7.43, 7.79], [-1.18, 1.49, 7.95], [-1.27, 4.46, 8.29], [-0.04, 8.87, 8.78], [-0.04, 5.99, 8.78], [1.27, 7.43, 9.31], [-3.62, 4.46, 9.69], [-2.02, 4.46, 9.8], [-1.31, 5.75, 10.48], [-1.31, 3.16, 10.48], [-2.35, 1.49, 11.03], [-4.69, 4.46, 11.6], [1.06, 6.13, 12.2], [-3.68, 2.78, 12.2], [0.35, 7.43, 12.9], [-1.27, 1.49, 12.93], [-1.05, 4.46, 13.31], [-2.37, 2.97, 13.86], [2.37, 5.94, 13.86], [1.05, 7.43, 14.4], [-3.47, 4.46, 14.78], [-0.35, 4.46, 14.81], [-1.06, 5.75, 15.51], [-1.06, 3.16, 15.51], [-0.04, 1.49, 16.12], [-2.41, 4.46, 16.65], [1.31, 6.13, 17.26], [-3.43, 2.78, 17.26], [2.02, 7.43, 17.96], [-1.1, 1.49, 17.99], [-1.32, 4.46, 18.36], [-4.74, 2.97, 18.91], [0.0, 5.94, 18.91], [1.32, 7.43, 19.46], [-3.64, 4.46, 19.84], [-2.02, 4.46, 19.86], [-1.31, 5.75, 20.57], [-1.31, 3.16, 20.57], [-2.32, 1.48, 21.17], [-4.71, 4.46, 21.72], [1.07, 6.12, 22.31], [-3.67, 2.77, 22.29], [0.36, 7.42, 22.99], [-1.25, 1.48, 23.09], [-1.06, 4.4, 23.46], [-2.39, 2.99, 23.96], [2.36, 5.91, 24.03], [1.1, 7.43, 24.5], [-3.48, 4.44, 24.8], [-0.36, 4.49, 24.96], [-1.05, 5.82, 25.57], [-1.01, 3.17, 25.75], [0.0, 1.53, 26.07], [2.4, 4.72, 39.19], [2.6, 7.06, 38.72], [-4.96, 11.31, 37.73], [2.76, 7.03, 36.18], [-4.92, 11.38, 35.31], [2.39, 4.83, 34.5], [-5.01, 11.48, 32.87], [2.33, 4.91, 32.06], [2.55, 7.26, 31.19], [2.38, 4.94, 29.65], [0.24, 4.28, 28.7], [-5.04, 11.61, 28.11], [-3.13, 9.67, 39.19], [-7.67, 6.07, 38.72], [-5.75, 4.38, 37.73], [-7.51, 6.04, 36.18], [-5.71, 4.45, 35.31], [-3.14, 9.78, 34.5], [-5.8, 4.55, 32.87], [-3.2, 9.87, 32.05], [-7.73, 6.29, 31.22], [-3.11, 10.0, 29.62], [-5.2, 9.24, 28.73], [-5.9, 4.66, 27.87], [-3.92, 2.74, 39.19], [-3.72, 5.08, 38.72], [-1.8, 3.38, 37.73], [-3.56, 5.05, 36.18], [-1.76, 3.46, 35.31], [-3.93, 2.85, 34.5], [-1.85, 3.56, 32.87], [-3.99, 2.95, 32.05], [-3.81, 5.32, 31.21], [-3.85, 3.12, 29.6], [-1.21, 8.32, 28.75], [-1.88, 3.68, 27.79], [0.03, 1.75, 39.19], [0.23, 4.09, 38.72], [-7.33, 8.34, 37.73], [0.39, 4.06, 36.18], [-7.29, 8.41, 35.31], [0.02, 1.86, 34.5], [-7.38, 8.51, 32.87], [-0.06, 1.95, 32.06], [0.18, 4.29, 31.21], [0.01, 2.03, 29.63], [-2.04, 1.44, 28.69], [-7.4, 8.62, 28.07], [-5.5, 6.7, 39.19], [-5.3, 9.04, 38.72], [-3.38, 7.35, 37.73], [-5.14, 9.01, 36.18], [-3.34, 7.42, 35.31], [-5.51, 6.81, 34.5], [-3.43, 7.52, 32.87], [-5.59, 6.89, 32.05], [-5.32, 9.22, 31.2], [-5.6, 6.91, 29.59], [-7.67, 6.33, 28.67], [-3.39, 7.63, 28.34], [-1.55, 5.71, 39.19], [-1.35, 8.05, 38.72], [0.57, 6.36, 37.73], [-1.19, 8.02, 36.18], [0.61, 6.43, 35.31], [-1.56, 5.82, 34.5], [0.52, 6.53, 32.87], [-1.64, 5.89, 32.05], [-1.37, 8.23, 31.18], [-1.65, 5.84, 29.61], [-3.78, 5.31, 28.64], [0.56, 6.65, 28.42]], "largest_force_eV_per_A": 0.042}, "run_times": ["structure search with the learned potential PET-MAD and D3 (240 atoms): 685 s on 16 vCPUs (AMD EPYC).", "r²SCAN+rVV10 potentials and edges of a bulk crystal in our DFT code (28 atoms): 7 s on 16 vCPUs (Intel Xeon).", "HSE06 band edges of a bulk crystal in our DFT code (28 atoms): 14 s on 16 vCPUs (Intel Xeon).", "r²SCAN+rVV10 relaxation of a slab in our DFT code, 3 runs (72 to 240 atoms): 128 to 748 s each on 16 vCPUs (AMD EPYC, Intel Xeon).", "r²SCAN+rVV10 single point of a slab in our DFT code, 3 runs (72 to 240 atoms): 43 to 696 s each on 16 vCPUs (Intel Xeon)."]}